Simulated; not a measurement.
{"material": "A monolayer of SnGeS₂ (Ge and S above, Sn and S below), of SnS's type, with 180° walls", "series": ["180° walls in monolayers of SnS's type, with X and S above, Sn and S below: the element X changes", "180° walls in monolayers of SnS's type, with Ge and S above, X and S below: the element X changes", "180° walls in monolayers of SnS's type, with Ge and X above, Sn and X below: the element X changes"], "method": "Plane-wave PAW DFT in VASP, with static nuclei and no spin or spin–orbit coupling, for a free-standing layer. The layer's type of structure is assumed, and it may never have been made in that form. Stripes of the two polarities, with two uncharged walls along the first lattice vector, are relaxed in r²SCAN+rVV10, PBEsol and LDA, each on its own uniform layer's lattice, at 600 eV and 8×1 k-points in the wider cell. The starts aren't shaken, so a wall may be at a minimum or at the top of its barrier to motion, and no reconstruction was searched for. The FFT grids are set by hand, so that compared runs share them, and VASP warns wherever one is under its accurate size.", "definitions": "The layer has two puckered planes, in a rectangular cell of 4 atoms. Its polar shift is the metals' along x (armchair), against the chalcogens that they face across the layer. A wall's energy is half the stripes' over the uniform layer's in the same cell, per length, and is negative if stripes are preferred. It's a lone wall's only where the stripes reach nearly the whole uniform shift. Its width is twice the uniform shift over the steepest gradient between rows, and so can't be much under their spacing. This layer's rows alternate even with no walls, so for the width and the share each row's shift is scaled by its own uniform one. The share is then a mean over neighbouring rows.", "known_errors": ["These walls weren't checked against measurements. Their energy follows the depth of the polar well, which differs widely between the methods."], "walls that start on a row with an upper metal, in a period of 6 cells": {"energy_of_a_wall_meV_per_A": {"r²SCAN+rVV10": 150.2, "PBEsol": 44.59, "LDA": 41.16}, "share_of_the_uniform_shift_that_the_stripes_reach": {"r²SCAN+rVV10": 1.05, "PBEsol": 0.79, "LDA": 0.75}, "r²SCAN+rVV10": {"distance_between_walls_A": 11.2, "polar_shift_of_each_row_A": [0.0, 0.436, 0.604, 0.615, 0.604, 0.436, 0.0, -0.436, -0.604, -0.615, -0.604, -0.436], "polar_shifts_of_the_first_two_rows_with_no_walls_A": [0.554, 0.611]}}, "walls that start on a row with an upper metal, in a period of 10 cells": {"energy_of_a_wall_meV_per_A": {"r²SCAN+rVV10": 149.03, "PBEsol": 46.67, "LDA": 43.4}, "width_A": {"r²SCAN+rVV10": 5.4, "PBEsol": 6.7, "LDA": 6.7}, "share_of_the_uniform_shift_that_the_stripes_reach": {"r²SCAN+rVV10": 1.02, "PBEsol": 0.96, "LDA": 0.95}, "r²SCAN+rVV10": {"distance_between_walls_A": 18.7, "polar_shift_of_each_row_A": [0.0, 0.436, 0.612, 0.614, 0.544, 0.611, 0.544, 0.614, 0.612, 0.436, 0.0, -0.436, -0.612, -0.614, -0.544, -0.611, -0.544, -0.614, -0.612, -0.436], "polar_shifts_of_the_first_two_rows_with_no_walls_A": [0.552, 0.612]}}, "walls that start between two rows, in a period of 6 cells": {"it_ends": {"PBEsol": "on a row with a lower metal", "LDA": "on a row with a lower metal"}, "energy_of_a_wall_meV_per_A": {"r²SCAN+rVV10": 120.5, "PBEsol": 42.92, "LDA": 40.19}, "share_of_the_uniform_shift_that_the_stripes_reach": {"r²SCAN+rVV10": 1.0, "PBEsol": 0.77, "LDA": 0.75}, "r²SCAN+rVV10": {"distance_between_walls_A": 11.2, "polar_shift_of_each_row_A": [-0.542, 0.421, 0.499, 0.632, 0.561, 0.475, 0.542, -0.421, -0.499, -0.632, -0.561, -0.475], "polar_shifts_of_the_first_two_rows_with_no_walls_A": [0.554, 0.611]}}, "walls that start between two rows, in a period of 10 cells": {"it_ends": {"PBEsol": "on a row with a lower metal", "LDA": "on a row with a lower metal"}, "energy_of_a_wall_meV_per_A": {"r²SCAN+rVV10": 119.13, "PBEsol": 44.83, "LDA": 42.31}, "width_A": {"r²SCAN+rVV10": 2.4, "PBEsol": 4.9, "LDA": 5.3}, "share_of_the_uniform_shift_that_the_stripes_reach": {"r²SCAN+rVV10": 1.0, "PBEsol": 0.94, "LDA": 0.94}, "r²SCAN+rVV10": {"distance_between_walls_A": 18.7, "polar_shift_of_each_row_A": [-0.58, 0.393, 0.502, 0.633, 0.542, 0.611, 0.549, 0.612, 0.567, 0.485, 0.58, -0.393, -0.502, -0.633, -0.542, -0.611, -0.549, -0.612, -0.567, -0.485], "polar_shifts_of_the_first_two_rows_with_no_walls_A": [0.552, 0.612]}}, "walls that start on a row with a lower metal, in a period of 6 cells": {"energy_of_a_wall_meV_per_A": {"r²SCAN+rVV10": 128.32, "PBEsol": 42.92, "LDA": 40.18}, "share_of_the_uniform_shift_that_the_stripes_reach": {"r²SCAN+rVV10": 0.99, "PBEsol": 0.78, "LDA": 0.75}, "r²SCAN+rVV10": {"distance_between_walls_A": 11.2, "polar_shift_of_each_row_A": [-0.535, 0.0, 0.535, 0.606, 0.547, 0.606, 0.535, 0.0, -0.535, -0.606, -0.547, -0.606], "polar_shifts_of_the_first_two_rows_with_no_walls_A": [0.554, 0.611]}}, "walls that start on a row with a lower metal, in a period of 10 cells": {"energy_of_a_wall_meV_per_A": {"r²SCAN+rVV10": 126.83, "PBEsol": 44.82, "LDA": 42.31}, "width_A": {"r²SCAN+rVV10": 3.9, "PBEsol": 5.0, "LDA": 5.3}, "share_of_the_uniform_shift_that_the_stripes_reach": {"r²SCAN+rVV10": 1.0, "PBEsol": 0.95, "LDA": 0.95}, "r²SCAN+rVV10": {"distance_between_walls_A": 18.7, "polar_shift_of_each_row_A": [-0.543, 0.0, 0.543, 0.605, 0.549, 0.612, 0.549, 0.612, 0.549, 0.605, 0.543, 0.0, -0.543, -0.605, -0.549, -0.612, -0.549, -0.612, -0.549, -0.605], "polar_shifts_of_the_first_two_rows_with_no_walls_A": [0.552, 0.612]}}, "lower_wall_in_the_wider_stripes": {"r²SCAN+rVV10": "between two rows", "PBEsol": "on a row with a lower metal", "LDA": "on a row with a lower metal"}, "methods_agree_on_its_energy's_sign": "yes", "r²SCAN+rVV10_structure_of_the_wider_stripes_with_walls_between_two_rows": {"cell_A": [[4.5186, 0.0, 0.0], [0.0, 37.3063, 0.0], [0.0, 0.0, 17.0]], "fractional_positions": {"Ge": "0.8877 0.9977 0.5914; 0.1929 0.1007 0.5788; 0.2064 0.2007 0.5763; 0.2083 0.2992 0.5784; 0.2069 0.3978 0.5847; 0.2032 0.4977 0.5914; 0.8980 0.6007 0.5788; 0.8845 0.7007 0.5763; 0.8826 0.7992 0.5784; 0.8841 0.8978 0.5847", "Sn": "0.6520 0.0514 0.4200; 0.6928 0.1506 0.4143; 0.6953 0.2507 0.4126; 0.6958 0.3508 0.4172; 0.6689 0.4507 0.4255; 0.4390 0.5514 0.4200; 0.3981 0.6506 0.4143; 0.3956 0.7507 0.4126; 0.3951 0.8508 0.4172; 0.4221 0.9507 0.4255", "S": "0.5651 0.0518 0.5671; 0.0160 0.9990 0.4575; 0.5528 0.1510 0.5611; 0.0819 0.0997 0.4414; 0.5602 0.2500 0.5601; 0.0864 0.2005 0.4390; 0.5603 0.3487 0.5646; 0.0868 0.3004 0.4411; 0.5616 0.4479 0.5739; 0.0815 0.4007 0.4481; 0.5258 0.5518 0.5671; 0.0749 0.4990 0.4575; 0.5381 0.6510 0.5611; 0.0090 0.5997 0.4414; 0.5307 0.7500 0.5601; 0.0045 0.7005 0.4390; 0.5306 0.8487 0.5646; 0.0041 0.8004 0.4411; 0.5293 0.9479 0.5739; 0.0094 0.9007 0.4481"}}, "run_times": ["r²SCAN+rVV10 relaxation in VASP, 3 runs (4 atoms): 238 to 717 s each on 16 vCPUs (AMD EPYC, Intel Xeon).", "r²SCAN+rVV10 relaxation in VASP, 18 runs (24 to 40 atoms): 755 to 14,673 s each on 32 vCPUs (AMD EPYC, Intel Xeon).", "PBEsol relaxation in VASP, 2 runs (4 atoms): 435 to 615 s each on 8 vCPUs (AMD EPYC).", "PBEsol relaxation in VASP (4 atoms): 297 s on 16 vCPUs (AMD EPYC).", "PBEsol relaxation in VASP, 15 runs (24 to 40 atoms): 316 to 5,112 s each on 32 vCPUs (AMD EPYC, Intel Xeon).", "LDA relaxation in VASP, 2 runs (4 atoms): 247 to 487 s each on 8 vCPUs (AMD EPYC).", "LDA relaxation in VASP (4 atoms): 236 s on 16 vCPUs (AMD EPYC).", "LDA relaxation in VASP, 15 runs (24 to 40 atoms): 334 to 3,453 s each on 32 vCPUs (AMD EPYC)."]}